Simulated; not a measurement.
{"formula": "Al4As2O9", "space_group": "Pbam", "property": "lattice thermal conductivity", "of": {"temperature_K": 600}, "method": {"name": "the phonons' Boltzmann equation with three-phonon, four-phonon and isotope scattering, and wave-like tunnelling between branches, on forces from r²SCAN", "program": "The DFT code, phono3py 4.13 and FourPhonon 1.3, with our own scripts for the force constants", "known_error": "In our test of r²SCAN near 300 K on 44 crystals that are bonded in three dimensions, it lay typically 13% above single crystals' measured values and 50% above polycrystals', and one in ten was off by a factor of 2."}, "notes": ["The crystal is taken as perfectly ordered, and any mixing of its elements on one kind of site, as in a solid solution, would usually lower the conductivity, and greatly if their masses differ widely.", "The conductivity is a mean over directions, for the perfect lattice as it is at 0 K, whether or not that survives to this temperature.", "The force constants were fitted to the forces in 48 randomly displaced supercells, with Born charges found by perturbation theory with r²SCAN.", "The strongest bonds set the cubic forces' share, which says little of a loosely held atom.", "The carriers' medians are weighted by the heat that each mode carries, and that of the free path needn't be the product of the other two. These medians follow whichever modes still carry the heat, so more scattering can raise them.", "Branches are counted from the lowest at each wavevector.", "The phonons' mesh has 175 wavevectors, and a listed mode's share of the heat is that of all its equivalent wavevectors together. The modes nearest Γ also stand for the longer waves that the mesh misses, so their shares, and those of the lowest frequencies, depend on the mesh.", "Tunnelling between branches is in the conductivity, and is left out of the shares of the heat and of the medians.", "An element's sites are numbered in the order in which the structure lists them.", "Wavevectors q are in the reciprocal axes of the conventional cell.", "The remaining notes are on the crystal's structure and ground state.", "The gap in r²SCAN is typically 20 to 30% too narrow, by our tests."], "structure": {"cell": {"a": 7.679, "b": 7.884, "c": 5.58}, "sites": [["Al", "4e", 0, 0, 0.2423], ["Al", "4g", 0.1519, 0.3413, 0], ["As", "4h", 0.1951, 0.6901, 0.5], ["O", "2c", 0, 0.5, 0], ["O", "4g", 0.1286, 0.9046, 0], ["O", "4h", 0.1385, 0.9143, 0.5], ["O", "8i", 0.1438, 0.2037, 0.2607]], "relaxed_in": "r²SCAN", "starting_structure": "a guess, made by putting other elements into another crystal's structure, and relaxing or resizing it with learned potentials"}, "values": {"conductivity_W_per_m_K": 7.8, "conductivity_by_axis_W_per_m_K": {"a": 6.3, "b": 7.3, "c": 9.7}, "isotopically_pure_conductivity_W_per_m_K": 7.8, "conductivity_in_100_nm_grains_W_per_m_K": 5.4, "conductivity_by_axis_within_one_100_nm_grain_W_per_m_K": {"a": 4.3, "b": 5.1, "c": 6.7}, "frequency_below_which_heat_is_carried_in_100_nm_grains_cm-1": {"50%": 98, "90%": 389}, "percent_of_heat_by_the_lowest_three_branches_in_100_nm_grains": 59, "lattice_thermal_diffusivity_mm2_per_s": 2.4, "isochoric_heat_capacity_MJ_per_m3_K": 3.28, "heat_carriers": {"median_free_path_nm": 38, "median_speed_km_per_s": 4.0, "median_lifetime_ps": 8.8, "percent_of_heat_capacity_that_carries_half_the_heat": 0.55}, "frequency_below_which_heat_is_carried_cm-1": {"50%": 81, "90%": 302}, "percent_of_heat_by_frequency_cm-1": {"0 to 50": 19, "50 to 100": 47, "100 to 150": 14, "150 to 200": 4, "200 to 250": 3, "250 to 300": 3, "300 to 350": 2, "350 to 400": 2, "400 to 450": 1, "over 450": 5}, "percent_of_heat_by_branch": {"1": 34, "2": 21, "3": 17, "4": 2, "5": 2, "6": 1, "7 to 90": 23}, "modes_that_carry_the_most_heat": [{"branch": 1, "at": "q = (1/5, 1/5, 1/7)", "equivalent_wavevectors": 8, "frequency_cm-1": 58, "speed_km_per_s": 4.0, "lifetime_ps": 23, "percent_of_heat": 4.3}, {"branch": 3, "at": "q = (0, 0, 1/7)", "equivalent_wavevectors": 2, "frequency_cm-1": 72, "speed_km_per_s": 7.5, "lifetime_ps": 20, "percent_of_heat": 4.2}, {"branch": 1, "at": "q = (1/5, 1/5, 0)", "equivalent_wavevectors": 4, "frequency_cm-1": 43, "speed_km_per_s": 3.3, "lifetime_ps": 51, "percent_of_heat": 3.6}, {"branch": 1, "at": "q = (0, 0, 1/7)", "equivalent_wavevectors": 2, "frequency_cm-1": 37, "speed_km_per_s": 4.4, "lifetime_ps": 46, "percent_of_heat": 3.3}, {"branch": 2, "at": "q = (0, 0, 1/7)", "equivalent_wavevectors": 2, "frequency_cm-1": 41, "speed_km_per_s": 4.8, "lifetime_ps": 39, "percent_of_heat": 3.3}, {"branch": 1, "at": "q = (0, 1/5, 0)", "equivalent_wavevectors": 2, "frequency_cm-1": 41, "speed_km_per_s": 4.8, "lifetime_ps": 39, "percent_of_heat": 3.2}, {"branch": 1, "at": "q = (1/5, 0, 0)", "equivalent_wavevectors": 2, "frequency_cm-1": 37, "speed_km_per_s": 4.3, "lifetime_ps": 45, "percent_of_heat": 3.1}, {"branch": 2, "at": "q = (1/5, 1/5, 0)", "equivalent_wavevectors": 4, "frequency_cm-1": 55, "speed_km_per_s": 4.3, "lifetime_ps": 23, "percent_of_heat": 2.7}], "heat_capacity_weighted_anharmonic_linewidth_percent_of_frequency": 2.0, "cubic_forces_at_classical_thermal_displacements_percent_of_harmonic": 18, "four_phonon_percent_of_heat_carrying_phonons_scattering": 6, "tunnelling_percent_of_conductivity": 11}, "ground_state": {"method": "r²SCAN", "program": "dft", "energy_above_hull_meV_per_atom": 0, "magnetic_order": "none"}, "notes_on_the_results": {"notes": ["The conductivity would be 6% higher without four-phonon scattering, and unchanged in the relaxation-time approximation.", "Our own correction for the longest sound waves, which phono3py's mesh samples poorly, gives 16% of the conductivity.", "The grains' walls are taken to scatter every phonon. The conductivity in grains includes 0.88 W/(m K) of tunnelling, which was calculated again with the walls' scattering added to the modes' widths. The values by axis within one grain include tunnelling.", "Tunnelling isn't calculated again for the mean values without four-phonon scattering and with one isotope of each element, but is held at 0.88 W/(m K).", "By the fitted force constants, the lowest optical mode at Γ is 133 cm⁻¹, moving the atoms mostly along c, with 51% of its kinetic energy on As, 34% on O (21% on O1 and 12% on O4) and 15% on Al (13% on Al2); and the lowest mode of the waves that double the cell, at q = (1/2, 1/2, 0), is 86 cm⁻¹, with 38% of its kinetic energy on As, 33% on O (14% on O4 and 10% on O3) and 29% on Al (21% on Al1). A mode can be low because its atoms are heavy, so these shares needn't show which atom is held most loosely.", "A separate calculation of its harmonic spectrum, by frozen waves, found no imaginary mode at its own wavevectors."]}, "run_times": {"this_property": ["Drawing of randomly displaced supercells: 3 s on 4 vCPUs (Intel Xeon).", "r²SCAN single point, 52 runs: from 8 s (90 atoms, 4 k-points) to 56 s (150 atoms, 2×2×2 k-mesh) on 16 vCPUs, summing to 15 min.", "r²SCAN DFPT permittivity and Born charges with their ground state (30 atoms, 24 k-points, further k-points of its own for the field's response): 17 s on 16 vCPUs (AMD EPYC).", "phono3py and FourPhonon, phonon Boltzmann transport with three-phonon scattering and randomly sampled four-phonon processes, after a fit of force constants to given forces (30 atoms, 175 three-phonon q-points): 5.1 min on 16 vCPUs (Intel Xeon).", "Together these used 5.5 vCPU-hours."]}}